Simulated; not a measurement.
{"material": "Fm-3m Co₂MnAl(110) on F-43m BP(110)", "family": "metals on semiconductors and insulators", "design": {"substrate": "BP", "film": "Co2MnAl", "fit": 1}, "method": "One abrupt interface between two stoichiometric slabs in vacuum, at 0 K, with the film strained to the substrate. Indices are on the axes of each space group's standard setting. Each crystal was relaxed beforehand in r²SCAN+rVV10 in VASP. The learned potential PET-MAD ranked its faces and endings, and with D3 chose the arrangement, and but for magnetic metals and some other magnets set the film's thinning and inner displacements and each slab's far face, which DFT holds as they are. r²SCAN+rVV10 in our DFT code (PAW, 480 eV, dipole correction) relaxed up to 6 Å on each side of the interface, and the same atoms of each slab alone, for up to three pairs of endings. The values are those of the pair with the highest work of separation less the cost of its two cuts, which is the potential's less what the bare slabs gain in DFT. Band edges are those of the unstrained bulk crystals in HSE06, plus any spin–orbit shift from r²SCAN in VASP, lined up by the atoms' potentials in each slab's middle, and followed to the interface along any field there.", "check_against_measurements": {"summary": "The barriers were compared with published measurements on 249 pairs, whatever face was measured and with a pair's two barriers related by its measured gap, and were 0.45 eV off for electrons and 0.53 for holes (root mean square), with the largest misses on wide gaps. Their differences between two substrates under one metal beat predicting none, though for electrons only narrowly without the gaps of over 5 eV, but those between two metals on one substrate didn't: they were 0.44 eV off against 0.38, though 70% of those measured at 0.2 eV or more had the right sign. The works were compared with those of 62 pairs, mostly from liquid drops on ceramics or glass and then raised by 28% (the median by which the solid metals' calculated surface energies exceed their liquids' measured surface tensions), and were 0.76 J/m² too high on average, most of all on nitrides, SiC and diamond, and their differences were worse than predicting none (1.04 against 0.54 J/m²). The dipole is unchecked. Where two metals' barriers were calculated to differ by 0.65 eV or more, the measured difference was typically a third of that, so a ranking of metals is the calculation's, and may not hold in real contacts. The 25 electron barriers that were calculated at 0.6 eV or less, with 1.5 eV or more for holes, were 0.5 eV too low on average. About a fifth of the library was added after this comparison: most of its magnets, ordered alloys and semimetals, every crystal of over 24 atoms, and those with Pr, Nd or a noble gas. Eleven electron barriers with those metals, seven of them Cr's, were then 0.77 eV off, or 0.43 without Cr on BN, which was 2.2 eV too low. Three more were stopped unfinished.", "properties": {"electron barrier": {"bar": "missed, with an error in a change of substrate of 0.63 eV, against a bar of 0.40 and 1.31 for predicting no change", "least_change_taken_as_resolved": "0.65 eV"}, "hole barrier": {"bar": "missed, with an error in a change of substrate of 0.80 eV, against a bar of 0.40 and 1.71 for predicting no change", "least_change_taken_as_resolved": "0.8 eV"}}, "failed": {"a barrier's change between two metals on one substrate": "an error of 0.44 eV, against a bar of 0.40 and 0.38 for predicting no change", "work of separation": "an error in a change of 1.04 J/m², against a bar of 0.45 and 0.54 for predicting no change"}}, "known_limit": "Against measurements of liquid metals on crystals with a gap, this method's works of separation did worse than predicting no change. They are those of ideal, clean faces, and can be many times the measured ones, above all on diamond, SiC and nitrides. Our DFT code often warns that a k-mesh, which is shifted off Γ, lacks the crystal's symmetry. For 107 bulk crystals with that warning, the HSE06 gaps were within 0.1 eV of VASP's. Its effect on the slabs is untested.", "warnings": ["r²SCAN often makes a magnetic metal's moments too large, as it may Co₂MnAl's.", "Nothing tests how far the two crystals would react in time, or whether this interface could be grown. Other faces, endings or oxygen contents can give very different values."], "substrate": {"formula": "BP", "space_group": "F-43m", "lattice_lengths_A": [4.527, 4.527, 4.527], "face": "(110)", "cells_in_the_ending": 1, "outer_planes_before_relaxing": "BP, BP at 1.6 Å", "on_the_relaxed_bare_face": "each element's outermost atom lies at a depth of 0.0 Å for P and 0.5 Å for B", "hse06_gap_eV": 1.95, "r2scan_rvv10_gap_without_spin_orbit_coupling_eV": 1.38, "spin_orbit_coupling_included": false, "bare_ionisation_energy_eV": 6.09, "bare_electron_affinity_eV": 4.14}, "film": {"formula": "Co2MnAl", "space_group": "Fm-3m", "lattice_lengths_A": [5.646, 5.646, 5.646], "face": "(110)", "cells_in_the_ending": 1, "outer_planes_before_relaxing": "Co₂MnAl, Co₂MnAl at 2.0 Å", "on_the_relaxed_bare_face": "each element's outermost atom lies at a depth of 0.0 Å for Co, 0.1 Å for Mn and 0.1 Å for Al", "note": "The lattice lengths are the unstrained crystal's, and the bare levels the strained film's.", "bare_work_function_eV": 4.94}, "fit": "2 cells of Co₂MnAl(110) on 3 of BP(110), with [001] along [1-1-2], in 43.5 Å² and 132 atoms; the film is strained by −1.8% and −1.8% in the plane and +2.0% along its normal", "values": {"electron_barrier_eV": 1.28, "hole_barrier_eV": 0.67, "work_of_separation_J_per_m2": 3.19, "shortest_distance_across_A": 2.07, "interface_dipole_eV": -0.48}, "standard_errors": {}, "definitions": {"electron_barrier_eV": "The substrate's conduction edge less the Fermi level.", "hole_barrier_eV": "The Fermi level less the substrate's valence edge.", "work_of_separation_J_per_m2": "The energy to part the interface into two relaxed slabs, with the film still strained.", "shortest_distance_across_A": "The shortest distance between an atom of the substrate and one of the film.", "interface_dipole_eV": "How far joining raises the film's levels against the substrate's, from where a common vacuum level puts them."}, "search": ["the learned potential PET-MAD, with D3's dispersion, relaxed 32 placings, and has a work of separation of 2.91 J/m² for this one", "BP ends, before relaxing and in one cell of its face, in BP, BP at 1.6 Å", "Co₂MnAl ends, before relaxing and in one cell of its face, in Co₂MnAl, Co₂MnAl at 2.0 Å", "the potential has no spin, and was given Ni in place of Co and Cr in place of Mn", "in the search, magnetic Co₂MnAl kept its bulk's structure throughout"], "other_endings": [], "bonding": "shortest distance across 2.07 Å (Co–B, the film's atom first); contacts within 1.17 times their covalent radii and 0.7 Å of both atoms' shortest: Co–B 6.9 per nm² at 2.07–2.20 Å, Mn–B 4.6 per nm² at 2.08–2.52 Å, Co–P 9.2 per nm² at 2.15–2.35 Å, Al–B 2.3 per nm² at 2.28 Å, Al–P 4.6 per nm² at 2.35–2.62 Å, Mn–P 6.9 per nm² at 2.48–2.68 Å", "magnetism": ["bulk Co₂MnAl is ferromagnetic, with 0.8 µB on Co and 2.9 µB on Mn and 4.1 µB for each formula unit, which came lowest from 10 collinear starts in VASP's r²SCAN before it was relaxed, by 54 meV for each magnetic atom; longer and non-collinear orders weren't tried, and the real crystal's may differ", "in our DFT code's spheres, which differ from VASP's, its magnetic atoms nearest the interface have 0.8 to 1.2 µB on Co and 2.7 to 3.4 µB on Mn, against 1.4 µB on Co and 3.3 µB on Mn at the bare face; inside the slab they have 0.8 to 0.9 µB on Co and 2.8 µB on Mn", "with spins started as in the bulk, the joined cell has 55.4 µB, and its parts 58.2"], "moments_of_the_structures_atoms_bohr_magnetons": [-0.0, -0.0, -0.0, -0.0, -0.0, -0.0, -0.0, -0.0, -0.0, -0.0, -0.0, -0.0, -0.0, -0.0, -0.0, -0.0, -0.0, -0.0, -0.0, -0.0, -0.0, -0.0, -0.0, -0.0, -0.01, 0.0, -0.06, -0.02, -0.0, -0.0, -0.0, -0.0, -0.0, -0.0, -0.0, -0.0, -0.0, -0.0, -0.0, -0.0, -0.0, -0.0, -0.0, -0.0, -0.0, -0.0, -0.0, -0.0, -0.0, -0.0, -0.0, -0.0, -0.01, -0.0, -0.06, 0.01, -0.0, -0.0, -0.0, -0.0, -0.0, -0.0, -0.0, -0.0, -0.0, -0.0, -0.0, -0.0, -0.0, -0.0, -0.0, -0.0, -0.0, -0.0, -0.0, -0.0, -0.0, -0.0, -0.01, 0.0, -0.01, 0.0, -0.03, 0.0, 1.33, 1.33, 3.32, -0.1, 1.02, 1.0, 2.83, -0.1, 0.85, 0.85, 2.8, -0.09, 0.86, 0.9, 2.79, -0.1, 1.03, 1.03, 2.92, -0.09, 0.83, 1.16, 2.71, -0.06, 1.33, 1.33, 3.32, -0.1, 1.01, 1.02, 2.83, -0.1, 0.85, 0.86, 2.81, -0.1, 0.89, 0.91, 2.76, -0.09, 1.04, 1.01, 2.87, -0.08, 0.78, 0.91, 3.42, -0.06], "structure": {"cell_A": [[3.201, 4.527, 0.0], [-6.402, 4.527, 0.0], [0.0, 0.0, 46.08]], "symbols": "B P B P B P B P B P B P B P B P B P B P B P B P B P B P B P B P B P B P B P B P B P B P B P B P B P B P B P B P B P B P B P B P B P B P B P B P B P B P B P B P B P B P Co Co Mn Al Co Co Mn Al Co Co Mn Al Co Co Mn Al Co Co Mn Al Co Co Mn Al Co Co Mn Al Co Co Mn Al Co Co Mn Al Co Co Mn Al Co Co Mn Al Co Co Mn Al", "substrate_atoms": 84, "positions_from_the_learned_potential_A": [[-1.6, 6.56, 6.99], [-3.2, 5.61, 6.52], [-3.2, 4.53, 8.24], [-4.8, 3.43, 8.26], [-1.6, 6.79, 9.87], [-3.2, 5.66, 9.86], [-3.2, 4.53, 11.47], [-1.6, 7.92, 11.47], [-1.6, 6.79, 13.07], [-3.2, 5.66, 13.07], [-3.2, 4.53, 14.67], [-4.8, 3.4, 14.67], [-1.6, 6.79, 16.27], [-3.2, 5.66, 16.27], [-3.2, 4.53, 17.87], [-4.8, 3.4, 17.87], [-1.6, 6.79, 19.47], [-3.2, 5.66, 19.47], [-3.2, 4.53, 21.07], [-4.8, 3.4, 21.07], [-1.61, 6.79, 22.66], [-3.2, 5.65, 22.67], [-3.21, 4.52, 24.27], [-1.61, 7.92, 24.25], [-1.6, 6.73, 25.78], [-3.24, 5.66, 25.88], [-3.24, 4.54, 27.45], [-1.58, 7.75, 27.42], [-4.8, 6.56, 6.99], [0.0, 1.09, 6.52], [0.0, 0.0, 8.24], [1.6, 3.43, 8.26], [-4.8, 6.79, 9.87], [0.0, 1.13, 9.86], [0.0, 0.0, 11.47], [1.6, 3.4, 11.47], [1.6, 2.26, 13.07], [-0.0, 1.13, 13.07], [0.0, 0.0, 14.67], [1.6, 3.4, 14.67], [1.6, 2.26, 16.27], [-0.0, 1.13, 16.27], [0.0, 0.0, 17.87], [1.6, 3.4, 17.87], [1.6, 2.26, 19.47], [-0.0, 1.13, 19.47], [0.0, 0.0, 21.07], [1.6, 3.4, 21.07], [-4.8, 6.79, 22.67], [-0.0, 1.13, 22.68], [3.19, 4.52, 24.29], [1.59, 3.39, 24.28], [1.57, 2.25, 25.87], [0.0, 1.1, 25.94], [-3.18, 8.91, 27.48], [1.55, 3.37, 27.54], [-1.6, 2.03, 6.99], [0.0, 5.61, 6.52], [0.0, 4.53, 8.24], [-1.6, 3.43, 8.26], [-1.6, 2.26, 9.87], [0.0, 5.66, 9.86], [-0.0, 4.53, 11.47], [-1.6, 3.4, 11.47], [-1.6, 2.26, 13.07], [-0.0, 5.66, 13.07], [-0.0, 4.53, 14.67], [-1.6, 3.4, 14.67], [-1.6, 2.26, 16.27], [-0.0, 5.66, 16.27], [-0.0, 4.53, 17.87], [-1.6, 3.4, 17.87], [-1.6, 2.26, 19.47], [-0.0, 5.66, 19.47], [-0.0, 4.53, 21.07], [-1.6, 3.4, 21.07], [-1.6, 2.27, 22.67], [0.0, 5.67, 22.65], [0.02, 4.53, 24.23], [-1.58, 3.41, 24.26], [-1.58, 2.26, 25.84], [0.03, 5.69, 25.8], [0.01, 4.59, 27.32], [-1.59, 3.54, 27.4], [0.83, 5.7, 39.56], [-0.77, 3.44, 39.56], [-3.17, 3.44, 39.56], [-1.57, 5.7, 39.56], [-2.37, 4.57, 37.52], [-0.77, 6.83, 37.52], [0.03, 4.57, 37.52], [-1.57, 2.31, 37.52], [0.83, 5.7, 35.49], [-0.77, 3.44, 35.49], [-3.17, 3.44, 35.49], [-1.57, 5.7, 35.49], [-2.37, 4.57, 33.45], [-0.77, 6.83, 33.45], [0.03, 4.57, 33.45], [-1.57, 2.31, 33.45], [0.83, 5.7, 31.42], [-0.77, 3.44, 31.42], [-3.17, 3.44, 31.42], [-1.57, 5.7, 31.42], [-2.37, 4.57, 29.38], [-0.77, 6.83, 29.38], [0.03, 4.57, 29.38], [-1.57, 2.31, 29.38], [-2.37, 7.97, 39.56], [-3.97, 5.7, 39.56], [0.03, 1.18, 39.56], [1.63, 3.44, 39.56], [0.83, 2.31, 37.52], [2.43, 4.57, 37.52], [-3.17, 6.83, 37.52], [-4.77, 4.57, 37.52], [-2.37, 7.97, 35.49], [-3.97, 5.7, 35.49], [0.03, 1.18, 35.49], [1.63, 3.44, 35.49], [0.83, 2.31, 33.45], [2.43, 4.57, 33.45], [-3.17, 6.83, 33.45], [-4.77, 4.57, 33.45], [-2.37, 7.97, 31.42], [-3.97, 5.7, 31.42], [0.03, 1.18, 31.42], [1.63, 3.44, 31.42], [0.83, 2.31, 29.38], [2.43, 4.57, 29.38], [-3.17, 6.83, 29.38], [-4.77, 4.57, 29.38]], "relaxed_positions_A": [[-1.6, 6.56, 6.99], [-3.2, 5.61, 6.52], [-3.2, 4.53, 8.24], [-4.8, 3.43, 8.26], [-1.6, 6.79, 9.87], [-3.2, 5.66, 9.86], [-3.2, 4.53, 11.47], [-1.6, 7.92, 11.47], [-1.6, 6.79, 13.07], [-3.2, 5.66, 13.07], [-3.2, 4.53, 14.67], [-4.8, 3.4, 14.67], [-1.6, 6.79, 16.27], [-3.2, 5.66, 16.27], [-3.2, 4.53, 17.87], [-4.8, 3.4, 17.87], [-1.6, 6.79, 19.47], [-3.2, 5.66, 19.47], [-3.2, 4.53, 21.07], [-4.8, 3.4, 21.07], [-1.6, 6.79, 22.65], [-3.2, 5.66, 22.67], [-3.2, 4.52, 24.28], [-1.6, 7.92, 24.24], [-1.61, 6.75, 25.78], [-3.22, 5.68, 25.87], [-3.22, 4.54, 27.41], [-1.5, 7.81, 27.38], [-4.8, 6.56, 6.99], [0.0, 1.09, 6.52], [0.0, 0.0, 8.24], [1.6, 3.43, 8.26], [-4.8, 6.79, 9.87], [0.0, 1.13, 9.86], [0.0, 0.0, 11.47], [1.6, 3.4, 11.47], [1.6, 2.26, 13.07], [0.0, 1.13, 13.07], [0.0, 0.0, 14.67], [1.6, 3.4, 14.67], [1.6, 2.26, 16.27], [0.0, 1.13, 16.27], [0.0, 0.0, 17.87], [1.6, 3.4, 17.87], [1.6, 2.26, 19.47], [0.0, 1.13, 19.47], [0.0, 0.0, 21.07], [1.6, 3.4, 21.07], [-4.8, 6.79, 22.68], [0.0, 1.13, 22.68], [3.2, 4.52, 24.29], [1.6, 3.4, 24.28], [1.59, 2.26, 25.85], [0.01, 1.08, 25.94], [-2.95, 9.21, 27.68], [1.33, 3.12, 27.6], [-1.6, 2.03, 6.99], [0.0, 5.61, 6.52], [0.0, 4.53, 8.24], [-1.6, 3.43, 8.26], [-1.6, 2.26, 9.87], [0.0, 5.66, 9.86], [0.0, 4.53, 11.47], [-1.6, 3.4, 11.47], [-1.6, 2.26, 13.07], [0.0, 5.66, 13.07], [0.0, 4.53, 14.67], [-1.6, 3.4, 14.67], [-1.6, 2.26, 16.27], [0.0, 5.66, 16.27], [0.0, 4.53, 17.87], [-1.6, 3.4, 17.87], [-1.6, 2.26, 19.47], [0.0, 5.66, 19.47], [0.0, 4.53, 21.07], [-1.6, 3.4, 21.07], [-1.59, 2.27, 22.68], [0.01, 5.66, 22.67], [0.02, 4.53, 24.26], [-1.58, 3.4, 24.3], [-1.57, 2.25, 25.91], [0.03, 5.68, 25.85], [0.01, 4.6, 27.4], [-1.62, 3.54, 27.41], [0.6, 5.2, 39.47], [-1.0, 2.94, 39.47], [-3.4, 2.94, 39.47], [-1.8, 5.2, 39.47], [-2.6, 4.07, 37.43], [-1.0, 6.33, 37.43], [-0.2, 4.07, 37.43], [-1.8, 1.81, 37.43], [0.6, 5.2, 35.4], [-1.0, 2.94, 35.4], [-3.4, 2.94, 35.4], [-1.8, 5.2, 35.4], [-2.59, 4.07, 33.37], [-1.01, 6.33, 33.38], [-0.2, 4.07, 33.39], [-1.8, 1.8, 33.39], [0.61, 5.19, 31.35], [-1.01, 2.93, 31.37], [-3.41, 2.92, 31.37], [-1.79, 5.22, 31.34], [-2.59, 4.06, 29.36], [-1.0, 6.37, 29.18], [-0.23, 4.06, 29.39], [-1.82, 1.83, 29.38], [-2.6, 7.46, 39.47], [-4.2, 5.2, 39.47], [-0.2, 0.67, 39.47], [1.4, 2.94, 39.47], [0.6, 1.81, 37.43], [2.2, 4.07, 37.43], [-3.4, 6.33, 37.43], [-5.0, 4.07, 37.43], [-2.6, 7.46, 35.4], [-4.2, 5.2, 35.4], [-0.2, 0.67, 35.4], [1.4, 2.94, 35.4], [0.61, 1.81, 33.37], [2.2, 4.06, 33.37], [-3.4, 6.34, 33.4], [-5.0, 4.07, 33.38], [-2.63, 7.45, 31.37], [-4.17, 5.23, 31.38], [-0.2, 0.69, 31.38], [1.39, 2.93, 31.33], [0.57, 1.74, 29.19], [2.23, 4.15, 29.26], [-3.4, 6.31, 29.21], [-4.99, 4.11, 29.56]], "largest_force_eV_per_A": 0.057}, "run_times": ["structure search with the learned potential PET-MAD and D3 (132 atoms): 294 s on 16 vCPUs (AMD EPYC).", "r²SCAN+rVV10 potentials and edges of a bulk crystal in our DFT code (2 atoms): 6 s on 16 vCPUs (Intel Xeon).", "HSE06 band edges of a bulk crystal in our DFT code (2 atoms): 7 s on 16 vCPUs (Intel Xeon).", "r²SCAN+rVV10 relaxation of a slab in our DFT code, 4 runs (48 to 132 atoms): 134 to 3,724 s each on 16 vCPUs (AMD EPYC, Intel Xeon).", "r²SCAN+rVV10 single point of a slab in our DFT code (132 atoms): 466 s on 60 vCPUs (Intel Xeon).", "r²SCAN+rVV10 single point of a slab in our DFT code, 2 runs (48 to 84 atoms): 37 to 100 s each on 16 vCPUs (AMD EPYC)."]}